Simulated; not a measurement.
{"reaction": "HfI4 + HOSiH2OSiH2OH → Hf(OSiH2OSiH2OH)I3 + HI", "site": "HOSiH2OSiH2OH stands for a pair of neighbouring silanols. The surface is silica.", "what": "Exchange. It was sought as a relay, in which the first OH binds to the molecule's centre and gives its H to the second OH, which gives its own to the ligand.", "about": "In area-selective deposition, unwanted growth often starts at a few sites or flaws of the surface that should stay bare. This is one first reaction at such a site, of a precursor, a fragment of one, an inhibitor, a co-reactant or a by-product. The second reactant is a small molecule that stands for one site of a surface, and its other groups only cap the bonds that would go on into the solid. It's free in the gas, so it lacks the solid's stiffness, crowding and neighbouring sites, and a cap that bends round and binds can set a value or a trend. Each molecule is taken as a monomer, though some dimerise, as many of Al's do. The entropies and rates are those of two free molecules, so they don't give a chance of sticking to a surface. The reaction was listed by rule, so the same pair may react faster in another way, and its molecules may never have been made. A complex may be held by a cap, and needn't be the lowest. Formulas show which atoms were joined at the start, and no multiple bonds.", "method": {"program": "PySCF 2.15.1, in Gaussian basis sets with density fitting. Elements beyond Kr have scalar-relativistic core potentials, and lighter ones no relativity.", "search": "The learned potential OrbMol-v2 searched each molecule's shapes, conformers and spins. It sought the path from random guesses with the bonds half made, and by drawing the free molecules together, and followed each saddle down on both sides. Isomers of one complex are taken to interconvert freely.", "structures": "The lowest few forms of each molecule and the lowest path's saddles were relaxed in ωB97X-D3(BJ), in def2-TZVP with def2-SVP on C and H. So were that path's intermediates, and the reactants' complex and the deepest one where the potential binds them by over 34 kJ/mol, in one whole spin. That functional also gave the harmonic vibrations (by finite differences), the dipoles, the Mayer bond orders and the Hirshfeld charges, whose free atoms are spherical, spin-restricted Hartree–Fock ones.", "energies": "Single points on those structures in def2-TZVPD, with no counterpoise correction. ωB97M-V is the main method, and each molecule has the spin that is lowest in it. Open shells are unrestricted, and so is a singlet saddle, pair's complex or molecule with a partly filled d shell, where ωB97X-D3(BJ) finds that lower. Those states were tested for stability only in that functional, from which the others start. The d⁰ molecules of Cr, Ru and Os were tested too, unless a doubt says otherwise, but are taken as open shells only where all four functionals prefer that by 8 kJ/mol or more, since exact exchange favours it. Other singlet molecules are restricted and untested. r²SCAN has no exact exchange, and usually puts barriers too low. Spin–orbit coupling is left out, but for the levels of free O, OH and halogen atoms, which are from separate first-order PBE0 runs in our DFT code.", "thermal_terms": "Ideal gases at 1 bar, of rigid rotors with unscaled harmonic vibrations, each in one conformer. The entropy of modes under about 100 cm⁻¹ is damped by Grimme's formula. All the methods share these terms.", "rates": "Transition-state theory from the free reactants over each saddle, with Eckart's tunnelling. That is in series with their meeting, as hard spheres 5 Å across, and with the products' parting, by detailed balance with such a meeting (or for a single product, with its falling apart at kT/h). They're forward rates, in the limit of high pressure, with any complex in a steady state. An error of 10 kJ/mol changes one eightfold at 300 °C. The shared entropies' error can be tenfold too, and isn't in the spread."}, "known_errors": ["Against measurements on small molecules, ωB97M-V missed three of our five marks. Its reaction enthalpies are off by 7 kJ/mol on average (8%) in 27 cases with no transition metal, which passed, and by 20 (24%) in 14 with one, which missed. Its 16 rates of abstraction are off threefold on average, which passed. Its 12 other rates are off twentyfold, and their changes between like cases by 106%, which missed. The worst are its only two of transition metals: Ti(NMe2)4 with NH3 is ten million times too slow, for no known reason, and Fe(CO)4 with H2, which changes spin, 20,000 times too fast. Its 20 activation energies are off by 7 kJ/mol (42%), which missed. In that order CCSD(T), which lacks that Ti case, is off by 6%, 16%, elevenfold, eightfold and 21%. Four more cases have no calculated rate. Nearly all the rates are of silanes and germanes, and none is of Mo, W, Ru, Rh or Ir, nor of an exchange between centres, a silylation, an addition to an oxo or a transfer of O.", "In 47 random cases with a rate, most of them small, a separate search from other random starts gave one over ten times higher in 1 (2%), by 300,000 times, and over ten times lower in 2.", "DFT refines only the potential's lowest saddle for a stage, unless that fails. ", "No site's model was checked against a measurement on a surface. So a small difference between two sites may be chance."], "molecules": {"HfI4": {"spin": "singlet", "reacting_bonds": ["Hf–I 2.64 Å, order 1.26"], "charges_e": ["Hf +0.39"], "dipole_D": 0.0, "symmetry_number": 12}, "HOSiH2OSiH2OH": {"spin": "singlet", "reacting_bonds": ["H–O 0.97 Å, order 0.93", "H–O 0.96 Å, order 0.94"], "dipole_D": 2.44, "symmetry_number": 1}, "Hf(OSiH2OSiH2OH)I3": {"spin": "singlet", "reacting_bonds": ["Hf–O 1.92 Å, order 1.08", "H–O 0.97 Å, order 0.89"], "charges_e": ["Hf +0.54"], "dipole_D": 4.8, "symmetry_number": 1}, "HI": {"spin": "singlet", "reacting_bonds": ["H–I 1.61 Å, order 0.99"], "dipole_D": 0.51, "symmetry_number": 1}}, "reaction_enthalpy_at_298_K_kJ_mol": {"ωB97M-V": -77.2, "PW6B95-D3(BJ)": -65.0, "PBE0-D3(BJ)": -58.2, "r²SCAN-D4": -62.2, "range": "19.0 kJ/mol, 29% of their mean size", "signs": "agree"}, "of_which_zero_point_kJ_mol": -10.1, "reaction_entropy_at_298_K_J_mol_K": -36.9, "ωB97M-V_reaction_free_energy_at_1_bar_kJ_mol": {"100 °C": -63.7, "200 °C": -60.5, "300 °C": -57.5, "400 °C": -54.7}, "paths": [{"whole_spin": "singlet", "tries": 128, "path": "The lowest found. A lower one may exist.", "stages": [{"imaginary_mode_cm-1": "99i", "enthalpy_over_the_free_reactants_at_298_K_kJ_mol": {"ωB97M-V": -30.7, "PW6B95-D3(BJ)": -23.1, "PBE0-D3(BJ)": -30.2, "r²SCAN-D4": -23.7, "range": "7.6 kJ/mol, 28% of their mean size", "signs": "agree"}, "of_which_zero_point_kJ_mol": 1.3, "entropy_at_298_K_J_mol_K": -198.9, "parting": ["Hf–I 2.93 Å, order 0.65", "H–O 1.92 Å, order 0.07", "H–O 1.07 Å, order 0.67"], "forming": ["Hf–O 1.98 Å, order 0.83", "H–I 2.12 Å, order 0.37", "H–O 0.99 Å, order 0.85"], "charge_on_the_first_reactants_atoms_e": -0.27, "structure_Å": "Hf 0.00 0.00 0.00; I -2.17 -0.89 1.34; I 0.85 1.77 1.83; I 1.03 -2.46 -0.35; I 2.16 0.89 -1.77; O 0.13 3.27 -1.96; H 0.99 2.65 -1.86; Si -0.42 3.23 -3.63; H 0.83 3.21 -4.40; H -1.21 4.46 -3.78; O -1.32 1.91 -3.77; Si -1.74 0.62 -2.80; H -3.22 0.58 -2.76; H -1.15 -0.60 -3.37; O -1.12 0.96 -1.33; H -0.50 2.77 -1.38"}, {"imaginary_mode_cm-1": "423i", "enthalpy_over_the_free_reactants_at_298_K_kJ_mol": {"ωB97M-V": -59.7, "PW6B95-D3(BJ)": -54.6, "PBE0-D3(BJ)": -63.9, "r²SCAN-D4": -60.7, "range": "9.3 kJ/mol, 16% of their mean size", "signs": "agree"}, "of_which_zero_point_kJ_mol": -9.9, "entropy_at_298_K_J_mol_K": -190.3, "parting": ["Hf–I 3.00 Å, order 0.49", "H–O 3.88 Å, order 0.00", "H–O 1.37 Å, order 0.26"], "forming": ["Hf–O 1.91 Å, order 1.07", "H–I 1.77 Å, order 0.71", "H–O 0.98 Å, order 0.88"], "charge_on_the_first_reactants_atoms_e": -0.04, "structure_Å": "Hf 0.00 0.00 0.00; I -2.11 -2.10 0.37; I -1.78 1.10 -1.77; I 1.91 1.82 -0.47; I 1.55 -2.18 -0.33; O -0.45 0.48 1.79; H -3.79 0.78 -0.15; Si -1.33 0.81 3.12; H -1.54 -0.43 3.89; H -0.68 1.87 3.91; O -2.80 1.38 2.64; Si -4.27 0.99 2.10; H -5.08 2.22 1.94; H -4.91 -0.04 2.94; O -4.17 0.25 0.59; H -3.38 -0.86 0.52"}], "lowest_complexes_found": [{"what": "the reactants' complex", "enthalpy_over_the_free_reactants_at_298_K_kJ_mol": {"ωB97M-V": -121.1, "PW6B95-D3(BJ)": -119.7, "PBE0-D3(BJ)": -109.5, "r²SCAN-D4": -98.4, "range": "22.7 kJ/mol, 20% of their mean size", "signs": "agree"}, "entropy_at_298_K_J_mol_K": -206.2, "parting": ["Hf–I 2.80 Å, order 0.91", "H–O 0.97 Å, order 0.88", "H–O 0.97 Å, order 0.88"], "forming": ["Hf–O 2.32 Å, order 0.36", "H–I 2.72 Å, order 0.04", "H–O 3.31 Å, order 0.00"], "other_bonds_between_the_two": ["Hf–O 2.32 Å, order 0.37"], "charge_on_the_first_reactants_atoms_e": -0.26}, {"what": "an intermediate that of the reacting bonds has only the old Hf–I and the old H–O and the new Hf–O and the new H–O", "enthalpy_over_the_free_reactants_at_298_K_kJ_mol": {"ωB97M-V": -59.8, "PW6B95-D3(BJ)": -52.1, "PBE0-D3(BJ)": -62.1, "r²SCAN-D4": -53.9, "range": "10.0 kJ/mol, 18% of their mean size", "signs": "agree"}, "entropy_at_298_K_J_mol_K": -191.4, "parting": ["Hf–I 2.90 Å, order 0.67", "H–O 3.98 Å, order 0.00", "H–O 1.05 Å, order 0.71"], "forming": ["Hf–O 1.92 Å, order 1.05", "H–I 2.15 Å, order 0.35", "H–O 1.02 Å, order 0.78"], "other_bonds_between_the_two": ["I–H 2.29 Å, order 0.27"], "charge_on_the_first_reactants_atoms_e": -0.21}]}], "rates": {"°C": [100, 200, 300, 400], "log10_rate_constant_cm3_per_molecule_and_s": {"ωB97M-V": [-12.6, -13.4, -13.9, -14.2], "PW6B95-D3(BJ)": [-13.6, -14.2, -14.6, -14.8], "PBE0-D3(BJ)": [-12.6, -13.4, -13.9, -14.2], "r²SCAN-D4": [-13.6, -14.1, -14.5, -14.7], "range": [1.0, 0.8, 0.7, 0.6]}, "ωB97M-V_log10_chance_per_collision": [-2.9, -3.8, -4.3, -4.7], "ωB97M-V_limited_at_300_°C_by": "a saddle", "ωB97M-V_tunnelling_factor_at_the_highest_saddle": [1.0, 1.0, 1.0, 1.0]}, "doubts": ["Only paths on which the neighbouring OH passes the proton on were sought here, and the direct one may be lower.", "Some of these results are doubtful; see the notes after them."], "notes_on_the_results": {"doubts": ["In the product the new group has bent back and binds the metal again (Hf–O 2.33 Å, order 0.32), which lowers its enthalpy and entropy. A surface may not allow that, unless it's by a neighbouring group of the site itself.", "Its highest saddle lies below the free reactants in electronic energy, where transition-state theory overstates the rate. No barrier was sought on the way into the complex before it."]}, "run_times": ["search over shapes, conformers and spins, with the learned potential OrbMol-v2, 4 runs (2 to 14 atoms): 7 to 53 s each on 4 vCPUs (AMD EPYC, Intel Xeon).", "ωB97X-D3(BJ) relaxations and vibrations, and single points in four functionals, in PySCF, 2 runs (5 to 11 atoms): 267 to 308 s each on 8 vCPUs (AMD EPYC).", "ωB97X-D3(BJ) relaxations and vibrations, and single points in four functionals, in PySCF (14 atoms): 1,709 s on 16 vCPUs (AMD EPYC).", "ωB97X-D3(BJ) relaxations and vibrations, and single points in four functionals, in PySCF (2 atoms): 11 s on 4 vCPUs (AMD EPYC).", "search for a reaction's path, with the learned potential OrbMol-v2, 2 runs (16 atoms): 262 to 511 s each on 16 vCPUs (AMD EPYC, Intel Xeon).", "ωB97X-D3(BJ) saddle search and vibrations, and single points in four functionals, in PySCF, 2 runs (16 atoms): 1,969 to 2,194 s each on 32 vCPUs (AMD EPYC, Intel Xeon).", "ωB97X-D3(BJ) relaxation of a complex, its vibrations, and single points in four functionals, in PySCF, 2 runs (16 atoms): 1,990 to 2,540 s each on 32 vCPUs (AMD EPYC, Intel Xeon)."]}